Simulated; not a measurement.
{"series": "Pairs of an interstitial N with a defect on a site of Hf in monoclinic HfO2, at the charge -1", "what_changes": "the partner", "about": "These values are gathered from the members' own records, and the series may have further members that aren't given here. A pair of members is compared in the methods that have both. The methods disagree on it if two put it in opposite orders, each by more than any stated margin, and it's otherwise too close to tell if one is within that margin. Signs are counted likewise. A percentage is null where the mean size is within the margin. Agreement between methods doesn't show that they're right.", "quantities": [{"quantity": "the relaxation volume with the Fermi level tied to the valence band's edge, in Å³", "methods_and_checks": ["Plane-wave PAW DFT, from supercells' stresses, with each method on its own lattice. Against measurements, and as a share of their mean size, HSE06 missed the volumes of 12 dopants in Si, Ge, GaAs and diamond by 20% on average, the pressure shifts of 16 levels in Si, Ge, GaAs and InP by 19%, and the traceless dipoles of 6 defects in Si and diamond by 26%, with every clear sign right. Most of those levels' shifts are largely the band's own. No other host was checked, and so no oxide or nitride."], "members": [{"member": "Si on a site of Hf", "HSE06": 8.5, "DD-r²SCAN": 11.1, "r²SCAN": 11.0}, {"member": "Sn on a site of Hf", "HSE06": 3.3, "DD-r²SCAN": 3.5, "r²SCAN": 4.3}, {"member": "Ti on a site of Hf", "HSE06": 2.7, "DD-r²SCAN": 4.9, "r²SCAN": 4.9}], "agreement": {"margin": 0.7, "all methods": {"on_each_member's_sign": {"agree": 3, "disagree": 0}, "on_each_pair's_order": {"agree": 2, "disagree": 0, "too_close_to_tell": 1}}, "DD-r²SCAN against HSE06": {"on_each_member's_sign": {"agree": 3, "disagree": 0}, "on_each_pair's_order": {"agree": 2, "disagree": 0, "too_close_to_tell": 1}, "mean_difference": 1.67, "mean_absolute_difference_as_percent_of_the_mean_size": 34.5, "mean_absolute_difference_in_changes_between_members_as_percent_of_their_mean_size": 41.4}, "r²SCAN against HSE06": {"on_each_member's_sign": {"agree": 3, "disagree": 0}, "on_each_pair's_order": {"agree": 2, "disagree": 0, "too_close_to_tell": 1}, "mean_difference": 1.9, "mean_absolute_difference_as_percent_of_the_mean_size": 39.3, "mean_absolute_difference_in_changes_between_members_as_percent_of_their_mean_size": 25.9}}}]}